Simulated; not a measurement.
{"formula": "In4SiS4", "space_group": "Cc", "property": "effective masses", "method": {"name": "r²SCAN+rVV10 without spin–orbit coupling or phonons, as the bare bands' conductivity masses, averaged over each edge's carriers at 300 K", "program": "The DFT code and BoltzTraP2 26.3.1", "known_error": "In our tests against HSE06 with spin–orbit coupling, r²SCAN's mean masses were 8% off for the electrons of 12 semiconductors and 13% off for the holes of nine, which were mostly too light."}, "notes": ["A carrier's mass is the harmonic mean over directions.", "The distance to the next band is the least at one k-point, among the states within 0.1 eV of the edge.", "Spin–orbit coupling on its heavy atoms can change the masses markedly.", "Coordinates of k are in the reciprocal axes of the conventional cell."], "caution": "The crystal's structure or ground state is in some doubt; see the notes after the results.", "values": {"electron_mass_mₑ": 0.87, "electron_masses_by_direction_mₑ": {"at 21° from the normal to the ab plane": 0.58, "along b": 0.78, "along [10−1]": 2.3}, "electron_density_of_states_mass_mₑ": 1.5, "effective_density_of_conduction_states_at_300_K_per_cm3": 4.6e+19, "conduction_bottom_at": "near k = (0.3, 0, −0.1)", "distance_to_the_next_conduction_band_eV": 0.38, "hole_mass_mₑ": 0.7, "hole_masses_by_direction_mₑ": {"along b": 0.37, "at 4° from c": 0.77, "at 4° from the normal to the bc plane": 3.3}, "hole_density_of_states_mass_mₑ": 1.8, "effective_density_of_valence_states_at_300_K_per_cm3": 5.8e+19, "valence_top_at": "near k = (0, 0.46, 0)", "distance_to_the_next_valence_band_eV": 0.49}, "structure": {"cell": {"a": 13.619, "b": 10.829, "c": 6.843, "beta": 115.15}, "sites": [["In", "4a", 0, 0.1101, 0], ["In", "4a", 0.1755, 0.3877, 0.2787], ["In", "4a", 0.0449, 0.3902, 0.5886], ["In", "4a", 0.2329, 0.1072, 0.4587], ["Si", "4a", 0.3114, 0.2576, 0.9741], ["S", "4a", 0.1522, 0.19, 0.7898], ["S", "4a", 0.3097, 0.4426, 0.0816], ["S", "4a", 0.4018, 0.2462, 0.7841], ["S", "4a", 0.3974, 0.1483, 0.2538]], "relaxed_in": "r²SCAN+rVV10", "starting_structure": "a guess, made by putting other elements into another crystal's structure, and relaxing or resizing it with learned potentials"}, "ground_state": {"method": "r²SCAN+rVV10", "program": "dft", "energy_above_hull_meV_per_atom": 93, "magnetic_order": "none"}, "notes_on_the_results": {"notes": ["The remaining notes are on the crystal's structure and ground state.", "The crystal's relaxation moved far from the starting structure.", "At its size, the gap in r²SCAN+rVV10 is typically 20 to 40% too narrow, by our tests, and can be under half the real one."]}, "run_times": {"this_property": ["r²SCAN+rVV10 single point with band energies, 6 runs (18 atoms, 24 k-points): from 14 s (bands at 39 k-points) to 59 s (bands at 320 k-points) on 16 vCPUs (AMD EPYC), summing to 4.6 min.", "r²SCAN+rVV10 single point with band energies (18 atoms, 24 k-points, bands at 2 k-points): 29 s on 4 vCPUs (AMD EPYC).", "BoltzTraP2, band interpolation and Boltzmann transport (18 atoms, 4 bands, 790 irreducible k-points): 24 s on 4 vCPUs (AMD EPYC).", "Together these used 77 vCPU-minutes."]}}